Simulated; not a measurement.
{"material": "P-4m2 InGaP₂(001) [zincblende (100)] on Fd-3m C(100)", "family": "junctions of semiconductors and insulators", "design": {"substrate": "C", "film": "InGaP2", "fit": 1}, "method": "One abrupt interface between two stoichiometric slabs in vacuum, at 0 K, with the film strained to the substrate. Indices are on the axes of each space group's standard setting. Each crystal was relaxed beforehand in r²SCAN+rVV10 in VASP. The learned potential PET-MAD ranked its faces and endings, and with D3 chose the arrangement, and but for magnetic metals and some other magnets set the film's thinning and inner displacements and each slab's far face, which DFT holds as they are. r²SCAN+rVV10 in our DFT code (PAW, 480 eV, dipole correction) relaxed up to 6 Å on each side of the interface, and the same atoms of each slab alone, for up to three pairs of endings. The values are those of the pair with the highest work of separation less the cost of its two cuts, which is the potential's less what the bare slabs gain in DFT. A bare slab of diamond, Si, Ge or SiC is then run again, as a single point, from parallel and opposed spins on its atoms that lack a fourth neighbour. If that lowers it by over 0.02 J/m², the joined cell is run from the same start. The bare slab is also started with 2 µB on any atom that has only two neighbours, and relaxed from that. A cell that spin lowers by over 0.005 J/m², and leaves with a force of over 0.3 eV/Å, is relaxed again with it, and each cell's lowest state counts. That is done for the first pair of endings, and for any other that trails it by less than the first's bare slabs gain plus 0.15 J/m², and their ranking then counts each joined cell's gain too. Band edges are those of the unstrained bulk crystals in HSE06, plus any spin–orbit shift, lined up by the atoms' potentials in each slab's middle, and followed to the interface along any field there. The spin–orbit shifts of InGaP₂ are from r²SCAN in VASP.", "check_against_measurements": {"summary": "The valence offsets were compared with published measurements on 103 pairs, whatever face was measured, and the conduction offsets on 40, many of them derived from measured gaps. They were 0.91 and 0.93 eV off (root mean square). Half of the valence offsets were within 0.38 eV, but 19 missed by over 1 eV, and the worst by 3.9 eV. Sorted afterwards, those with a face that is said to be made neutral by a partly filled plane, or with a warning of a field, did no better than predicting no change, and those with a gap of over 6 eV were about 1.2 eV off. The work and the dipole are unchecked. About a fifth of the library was added after this comparison: most of its magnets, ordered alloys and semimetals, every crystal of over 24 atoms, and those with Pr, Nd or a noble gas.", "properties": {"valence offset": {"bar": "missed, with a mean error in a change of 0.92 eV, against a bar of 0.35 and 1.76 for predicting no change", "least_change_taken_as_resolved": "0.95 eV"}, "conduction offset": {"bar": "missed, with a mean error in a change of 0.70 eV, against a bar of 0.35 and 1.42 for predicting no change", "least_change_taken_as_resolved": "0.95 eV"}}}, "known_limit": "Our DFT code often warns that a k-mesh, which is shifted off Γ, lacks the crystal's symmetry. For 107 bulk crystals with that warning, the HSE06 gaps were within 0.1 eV of VASP's. Its effect on the slabs is untested.", "warnings": ["Under this face, InGaP₂'s ordered cell has planes with unlike shares of In and Ga, where a random alloy's are alike. So its bare levels and the values belong to this ordering and ending, and needn't be the alloy's.", "InGaP₂ is a small ordered cell, which stands for a crystal whose mixed atoms are usually disordered. Its gap and band edges may differ from a random one's by a few tenths of an eV.", "Nothing tests how far the two crystals would react in time, or whether this interface could be grown. Other faces, endings or oxygen contents can give very different values."], "caution": "Some of these results are doubtful; see the notes after them.", "substrate": {"formula": "C", "space_group": "Fd-3m", "lattice_lengths_A": [3.559, 3.559, 3.559], "face": "(100)", "cells_in_the_ending": 1, "outer_planes_before_relaxing": "C, C at 0.9 Å, C at 1.8 Å, C at 2.7 Å", "hse06_gap_eV": 5.3, "r2scan_rvv10_gap_without_spin_orbit_coupling_eV": 4.34, "spin_orbit_coupling_included": false, "bare_ionisation_energy_eV": null, "bare_electron_affinity_eV": null}, "film": {"formula": "InGaP2", "space_group": "P-4m2", "lattice_lengths_A": [3.985, 3.985, 5.709], "face": "(001)", "cells_in_the_ending": 2, "outer_planes_before_relaxing": "Ga, P₂ at 1.3 Å, In₂ at 2.9 Å", "on_the_relaxed_bare_face": "each element's outermost atom lies at a depth of 0.0 Å for Ga, 0.1 Å for P and 1.7 Å for In", "note": "The lattice lengths are the unstrained crystal's, and the bare levels the strained film's.", "hse06_gap_eV": 1.78, "r2scan_rvv10_gap_without_spin_orbit_coupling_eV": 1.39, "spin_orbit_coupling_included": true, "bare_ionisation_energy_eV": 5.33, "bare_electron_affinity_eV": 3.55}, "fit": "2 cells of InGaP₂(001) on 5 of C(100), with [110] along [01-3], in 31.7 Å² and 122 atoms; the film is strained by −0.1% and −0.1% in the plane and +0.2% along its normal", "values": {"valence_offset_eV": null, "conduction_offset_eV": null, "work_of_separation_J_per_m2": null, "shortest_distance_across_A": null, "interface_dipole_eV": null, "alignment": null}, "standard_errors": {}, "definitions": {"valence_offset_eV": "The film's valence edge less the substrate's.", "conduction_offset_eV": "The film's conduction edge less the substrate's.", "work_of_separation_J_per_m2": "The energy to part the interface into two relaxed slabs, with the film still strained.", "shortest_distance_across_A": "The shortest distance between an atom of the substrate and one of the film.", "interface_dipole_eV": "How far joining raises the film's levels against the substrate's, from where a common vacuum level puts them."}, "search": ["C ends, before relaxing and in one cell of its face, in C, C at 0.9 Å, C at 1.8 Å, C at 2.7 Å", "InGaP₂(001) is made neutral by a partly filled outer plane, and ends, before relaxing and in 2 cells of its face, in Ga, P₂ at 1.3 Å, In₂ at 2.9 Å", "InGaP₂'s indices are on its ordered cell's axes, and its (001) is the (100) face of its parent zincblende", "the far face of C, away from the interface, is capped with hydrogen, which the count of atoms includes"], "other_endings": [], "bonding": null, "structure": {"cell_A": [[2.516, 5.033, 0.0], [-5.033, 2.516, 0.0], [0.0, 0.0, 50.4]], "symbols": "C C C C C C C C C C C C C C C C H H C C C C C C C C C C C C C C C C H H C C C C C C C C C C C C C C C C H H C C C C C C C C C C C C C C C C H H C C C C C C C C C C C C C C C C H H Ga P P In In P P Ga Ga P P In In P P Ga Ga P P In In P P Ga Ga P P In In P P Ga", "substrate_atoms": 90, "positions_from_the_learned_potential_A": [[-2.37, 3.78, 8.03], [-2.52, 2.52, 8.87], [-1.26, 2.52, 9.77], [-1.26, 3.77, 10.65], [-2.52, 3.77, 11.54], [-2.52, 2.52, 12.43], [-1.26, 2.52, 13.32], [-1.26, 3.77, 14.2], [-2.52, 3.77, 15.09], [-2.52, 2.52, 15.98], [-1.26, 2.52, 16.87], [-1.26, 3.78, 17.75], [-2.52, 3.8, 18.65], [-2.51, 2.58, 19.51], [-1.26, 2.52, 20.39], [-0.91, 3.77, 21.25], [-2.76, 3.78, 7.02], [-1.36, 3.77, 7.78], [-2.37, 6.29, 8.03], [-2.52, 5.03, 8.87], [-1.26, 5.03, 9.77], [-1.26, 6.29, 10.65], [-2.52, 6.29, 11.54], [-2.52, 5.03, 12.43], [-1.26, 5.03, 13.32], [-1.26, 6.29, 14.2], [-2.52, 6.29, 15.09], [-2.52, 5.03, 15.98], [-1.26, 5.03, 16.87], [-1.26, 6.3, 17.76], [-2.52, 6.29, 18.69], [-2.51, 5.06, 19.6], [-1.16, 5.05, 20.42], [-0.86, 6.29, 21.27], [-2.76, 6.29, 7.02], [-1.36, 6.29, 7.78], [0.15, 1.26, 8.03], [2.51, 5.03, 8.87], [-3.78, 2.52, 9.77], [-3.77, 3.77, 10.65], [-0.0, 1.26, 11.54], [0.0, 0.0, 12.43], [-3.77, 2.52, 13.32], [-3.77, 3.77, 14.2], [-0.0, 1.26, 15.09], [0.0, 0.0, 15.98], [-3.77, 2.52, 16.87], [-3.78, 3.78, 17.76], [0.0, 1.23, 18.65], [-2.52, 7.53, 19.6], [-3.72, 2.52, 20.48], [-3.77, 3.78, 21.41], [-0.25, 1.26, 7.02], [-3.88, 3.77, 7.78], [0.15, 3.78, 8.03], [-0.01, 2.52, 8.87], [1.26, 2.52, 9.77], [1.26, 3.77, 10.65], [-0.0, 3.77, 11.54], [-0.0, 2.52, 12.43], [1.26, 2.52, 13.32], [1.26, 3.77, 14.2], [-0.0, 3.77, 15.09], [-0.0, 2.52, 15.98], [1.26, 2.52, 16.87], [1.26, 3.77, 17.76], [-0.0, 3.76, 18.62], [-0.01, 2.46, 19.51], [1.2, 2.51, 20.48], [0.86, 3.77, 21.27], [-0.25, 3.78, 7.02], [1.15, 3.77, 7.78], [-2.37, 1.26, 8.03], [-0.01, 5.03, 8.87], [1.26, 5.03, 9.77], [-1.26, 1.26, 10.65], [-0.0, 6.29, 11.54], [-0.0, 5.03, 12.43], [1.26, 5.03, 13.32], [-1.26, 1.26, 14.2], [-0.0, 6.29, 15.09], [-0.0, 5.03, 15.98], [1.26, 5.03, 16.87], [-1.26, 1.26, 17.75], [-2.52, 1.28, 18.62], [-0.0, 5.03, 19.45], [1.16, 5.02, 20.42], [-1.6, 1.27, 21.25], [-0.25, 6.29, 7.02], [-1.36, 1.26, 7.78], [-0.63, 0.63, 43.38], [-3.59, 3.84, 43.29], [-0.18, 4.97, 43.29], [-3.15, 1.88, 41.65], [0.62, 3.15, 41.65], [-2.52, 6.29, 40.09], [-1.27, 2.52, 40.09], [-0.63, 0.63, 38.79], [-1.89, 4.4, 38.79], [-3.78, 3.77, 37.49], [-0.0, 5.03, 37.49], [-3.15, 1.89, 35.94], [0.62, 3.14, 35.94], [-2.52, 6.29, 34.38], [-1.26, 2.52, 34.38], [-0.63, 0.63, 33.08], [-1.89, 4.4, 33.08], [-3.78, 3.77, 31.77], [-0.0, 5.03, 31.77], [-3.15, 1.89, 30.22], [0.62, 3.14, 30.22], [-2.52, 6.29, 28.67], [-1.26, 2.52, 28.67], [-0.63, 0.63, 27.36], [-1.89, 4.4, 27.36], [-3.78, 3.77, 26.12], [-0.0, 5.03, 25.97], [-3.2, 1.95, 24.46], [0.68, 3.07, 24.47], [-0.27, 1.2, 22.6], [-2.25, 3.84, 22.6], [-2.52, 6.29, 22.67]], "relaxed_positions_A": [[-2.37, 3.78, 8.03], [-2.52, 2.52, 8.87], [-1.26, 2.52, 9.77], [-1.26, 3.77, 10.65], [-2.52, 3.77, 11.54], [-2.52, 2.52, 12.43], [-1.26, 2.52, 13.32], [-1.26, 3.77, 14.2], [-2.52, 3.77, 15.09], [-2.52, 2.52, 15.98], [-1.26, 2.52, 16.87], [-1.26, 3.78, 17.76], [-2.52, 3.8, 18.66], [-2.52, 2.57, 19.52], [-1.26, 2.52, 20.4], [-0.93, 3.76, 21.25], [-2.76, 3.78, 7.02], [-1.36, 3.77, 7.78], [-2.37, 6.29, 8.03], [-2.52, 5.03, 8.87], [-1.26, 5.03, 9.77], [-1.26, 6.29, 10.65], [-2.52, 6.29, 11.54], [-2.52, 5.03, 12.43], [-1.26, 5.03, 13.32], [-1.26, 6.29, 14.2], [-2.52, 6.29, 15.09], [-2.52, 5.03, 15.98], [-1.26, 5.03, 16.87], [-1.26, 6.3, 17.77], [-2.52, 6.29, 18.69], [-2.51, 5.05, 19.61], [-1.16, 5.05, 20.43], [-0.89, 6.29, 21.29], [-2.76, 6.29, 7.02], [-1.36, 6.29, 7.78], [0.15, 1.26, 8.03], [2.51, 5.03, 8.87], [-3.78, 2.52, 9.77], [-3.77, 3.77, 10.65], [-0.0, 1.26, 11.54], [0.0, 0.0, 12.43], [-3.77, 2.52, 13.32], [-3.77, 3.77, 14.2], [0.0, 1.26, 15.09], [0.0, 0.0, 15.98], [-3.77, 2.52, 16.87], [-3.78, 3.77, 17.77], [0.0, 1.23, 18.66], [-2.52, 7.53, 19.61], [-3.73, 2.52, 20.49], [-3.78, 3.77, 21.41], [-0.25, 1.26, 7.02], [-3.88, 3.77, 7.78], [0.15, 3.78, 8.03], [-0.01, 2.52, 8.87], [1.26, 2.52, 9.77], [1.26, 3.77, 10.65], [-0.0, 3.77, 11.54], [0.0, 2.52, 12.43], [1.26, 2.52, 13.32], [1.26, 3.77, 14.2], [0.0, 3.77, 15.09], [0.0, 2.52, 15.98], [1.26, 2.52, 16.87], [1.26, 3.77, 17.77], [-0.0, 3.75, 18.63], [-0.0, 2.46, 19.53], [1.21, 2.52, 20.49], [0.89, 3.78, 21.29], [-0.25, 3.78, 7.02], [1.15, 3.77, 7.78], [-2.37, 1.26, 8.03], [-0.01, 5.03, 8.87], [1.26, 5.03, 9.77], [-1.26, 1.26, 10.65], [-0.0, 6.29, 11.54], [0.0, 5.03, 12.43], [1.26, 5.03, 13.32], [-1.26, 1.26, 14.2], [0.0, 6.29, 15.09], [0.0, 5.03, 15.98], [1.26, 5.03, 16.87], [-1.25, 1.26, 17.76], [-2.52, 1.28, 18.63], [0.0, 5.03, 19.46], [1.16, 5.02, 20.43], [-1.59, 1.27, 21.25], [-0.25, 6.29, 7.02], [-1.36, 1.26, 7.78], [-0.62, 0.63, 43.39], [-3.58, 3.84, 43.29], [-0.18, 4.97, 43.3], [-3.14, 1.89, 41.66], [0.63, 3.15, 41.65], [-2.52, 6.29, 40.09], [-1.26, 2.52, 40.1], [-0.63, 0.63, 38.8], [-1.89, 4.4, 38.8], [-3.78, 3.77, 37.49], [-0.0, 5.03, 37.49], [-3.15, 1.89, 35.94], [0.63, 3.15, 35.94], [-2.52, 6.29, 34.39], [-1.26, 2.52, 34.39], [-0.63, 0.63, 33.08], [-1.89, 4.4, 33.08], [-3.78, 3.77, 31.77], [-0.0, 5.03, 31.77], [-3.15, 1.89, 30.22], [0.63, 3.15, 30.22], [-2.52, 6.29, 28.67], [-1.26, 2.52, 28.67], [-0.63, 0.63, 27.36], [-1.89, 4.4, 27.36], [-3.78, 3.77, 26.14], [-0.0, 5.03, 25.97], [-3.22, 1.96, 24.48], [0.7, 3.07, 24.48], [-0.27, 1.21, 22.61], [-2.25, 3.83, 22.61], [-2.52, 6.29, 22.7]], "largest_force_eV_per_A": 0.216}, "spins_of_the_dangling_bonds": ["from a start with 2 µB on any atom with only two neighbours, and in our DFT code's spheres, the 5 atoms with dangling bonds on C's joining face keep 0.16 to 0.64 µB, of both signs, when it's bare, and next to none in the joined cell, which started with parallel spins", "spin on the dangling bonds of its joining face lowers C's bare slab by 0.17 J/m², once it's relaxed again", "starting the dangling bonds with spin lowers the joined cell by next to nothing"], "notes_on_the_results": {"warnings": ["Alone, the slab of C has states deep in its gap, as a face that isn't fully reconstructed does. Its bare levels, the dipole and the work may therefore be far from a real surface's, and so may the line-up where the crystals hardly bond.", "InGaP₂'s bare levels, and so the dipole, are those of its partly filled plane, and may be far from a real surface's. So may the line-up, where the crystals hardly bond.", "The joined cell has rearranged, moving an atom of P in InGaP₂ by 2.5 Å, and another search could end elsewhere.", "The dangling bonds' spins were started only in the collinear ways that the method names, on structures that were found without them. r²SCAN often favours magnetism too much, and the real face may have none.", "The bare face of C has an atom with only two neighbours. Such an atom's two spins can lie parallel or paired at nearly the same energy, with quite different levels.", "DFT also relaxed another pair of endings, which ranked 0.49 J/m² behind before those spins were tried. That is more than the spins are likely to make up, so it wasn't run with them, and its values aren't given."], "why_null": "Values of bare_ionisation_energy_eV, bare_electron_affinity_eV, work_of_separation_J_per_m2, interface_dipole_eV, valence_offset_eV, conduction_offset_eV, shortest_distance_across_A, alignment and bonding that aren't known to be sound are left out."}, "run_times": ["structure search with the learned potential PET-MAD and D3 (122 atoms): 493 s on 16 vCPUs (AMD EPYC).", "r²SCAN+rVV10 potentials and edges of a bulk crystal in our DFT code, 2 runs (2 to 4 atoms): 5 to 7 s each on 16 vCPUs (AMD EPYC).", "HSE06 band edges of a bulk crystal in our DFT code, 2 runs (2 to 4 atoms): 4 to 8 s each on 16 vCPUs (AMD EPYC).", "r²SCAN+rVV10 relaxation of a slab in our DFT code, 6 runs (32 to 122 atoms): 26 to 1,517 s each on 16 vCPUs (AMD EPYC, Intel Xeon).", "r²SCAN+rVV10 single point of a slab in our DFT code, 5 runs (32 to 122 atoms): 12 to 71 s each on 16 vCPUs (AMD EPYC, Intel Xeon).", "r²SCAN+rVV10 single point of a slab, from further starts of its spins, in our DFT code, 6 runs (90 to 122 atoms): 57 to 178 s each on 16 vCPUs (AMD EPYC, Intel Xeon).", "r²SCAN+rVV10 relaxation of a slab, from further starts of its spins, in our DFT code, 5 runs (90 atoms): 416 to 1,435 s each on 16 vCPUs (Intel Xeon).", "HSE06 band edges of C, at listed points and over the zone, in our DFT code (2 atoms): 6 s on 16 vCPUs (AMD EPYC).", "HSE06 band edges of InGaP₂, at listed points and over the zone, in our DFT code (4 atoms): 10 s on 16 vCPUs (Intel Xeon)."]}